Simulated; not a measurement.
{"formula": "AuGaTe2", "space_group": "Ibam", "property": "orbital make-up of the electronic states", "method": {"name": "r²SCAN+rVV10, with Löwdin's projections of the states", "program": "our DFT code", "known_error": "In our tests on 61 crystals, our DFT code and VASP agreed within 0.05 eV on a centre and 1 point on a share nine times in ten, but another choice of orbitals often changes a share by 10 to 60% of itself, and typically moves a centre by 0.1 eV, or by 0.3 for an early metal's d and 0.7 for a metal's p."}, "notes": ["Our DFT code projects the states on free atoms' orbitals, made orthogonal by Löwdin's method, and our own script averages over energy, so counts and shares are approximate.", "A shell's centre is the mean energy of the middle 80% of its filled states, over all its element's atoms, and its marks are the means around their 10% and 90% points. Its count includes its share of the bonds, so a formally empty shell has one too.", "Energies are from the Fermi level, and states are counted down to −12 eV, or −17 for Ga 4s, Ga 4p, Te 5s and Te 5p. A shell may have gaps between its marks, so its centre is a mean and needn't be a level. Weight in a distant band can pull a mark far out, and the centre too.", "Densities of states are of both spins, and are converged to about 5%, except beside narrow peaks and in dips. Those at the Fermi level are averaged over about 0.1 eV, so beside a steep edge they take in its tail.", "The rest of the states lies in shells that aren't named, such as most elements' outer s, or in no orbital, as between the atoms. Most metals' empty p shells aren't projected on, so their neighbours' counts and shares take in part of that weight.", "These states are calculated without spin–orbit coupling, which would split Au 5d and Te 5p."], "caution": "The crystal's structure or ground state is in some doubt; see the notes after the results.", "structure": {"cell": {"a": 7.193, "b": 9.606, "c": 6.633}, "sites": [["Au", "4c", 0, 0, 0], ["Ga", "4b", 0.5, 0, 0.25], ["Te", "8j", 0.2017, 0.347, 0]], "relaxed_in": "r²SCAN+rVV10", "starting_structure": "a guess, made by putting other elements into another crystal's structure, and relaxing or resizing it with learned potentials"}, "values": {"filled_shells": {"Au 5d": {"electrons_per_atom": 9.8, "centre_eV": -3.3, "lower_mark_eV": -4.6, "upper_mark_eV": -2.0}, "Ga 4s": {"electrons_per_atom": 1.2, "centre_eV": -6.84, "lower_mark_eV": -12.3, "upper_mark_eV": -3.2}, "Ga 4p": {"electrons_per_atom": 1.9, "centre_eV": null, "lower_mark_eV": null, "upper_mark_eV": -1.5}, "Te 5s": {"electrons_per_atom": 1.7, "centre_eV": -11.2, "lower_mark_eV": -12.5, "upper_mark_eV": -5.9}, "Te 5p": {"electrons_per_atom": 4.2, "centre_eV": -2.87, "lower_mark_eV": -5.9, "upper_mark_eV": -1.0}}, "states_at_the_fermi_level_per_eV_per_atom": 0.006, "mean_states_per_eV_per_atom_in_ranges_from_the_fermi_level": {"−1.5 to 0 eV": 0.5, "−0.3 to 0 eV": 0.023, "0 to 0.3 eV": 0.006, "0 to 1.5 eV": 0.087}, "shares_at_the_fermi_level_percent": {"Te 5p": 38, "Au 5d": 23, "Ga 4s": 10, "Ga 4p": 2, "Te 5s": 1, "the rest": 26}, "states_at_the_fermi_level_per_eV_per_atom_of_its_element": {"Au 5d": 0.006, "Ga 4s": 0.002, "Ga 4p": 0.0, "Te 5s": 0.0, "Te 5p": 0.005}}, "ground_state": {"method": "r²SCAN+rVV10", "program": "our DFT code", "energy_above_hull_meV_per_atom": 3, "magnetic_order": "none"}, "notes_on_the_results": {"notes": ["Part of Ga 4p lies far down, among the s bands, which pull its lower mark down to −11.7 eV, and can pull its centre too, which comes out at −5.11 eV, so neither is given as a value.", "Within 1.5 eV of the Fermi level the density of states, per eV and atom and averaged over about 0.1 eV, is highest (1.05) at the lower end of that range. Within 1.5 eV of the Fermi level it is lowest (0.004) at +0.05 eV.", "The remaining notes are on the crystal's structure and ground state.", "The ground state's bands, in r²SCAN+rVV10, touch or overlap only slightly, and that functional can close a real gap."]}, "run_times": {"this_property": ["Our DFT code, r²SCAN+rVV10 single point with density of states (8 atoms, 7×7×7 k-mesh, 14×14×14 k-mesh for the density of states): 40 s on 16 vCPUs (AMD EPYC)."]}}